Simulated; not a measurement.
{"formula": "Mn3NiAs4", "space_group": "P2/m", "property": "magnetic ground state among collinear orders", "method": {"name": "r²SCAN", "program": "dft", "known_error": "On metals of V to Ni other than oxides and halides in our tests, it told rightly whether a magnet has a net moment or is an antiferromagnet in 82 of 96, made strong magnets' net moments 14% too large on average, and gave moments to 13 of 22 that have no magnetic order. Its competing phases and elements may have used any of our builds. Put on one zero, their energies agreed within 0.13 meV per atom in nine of ten, but about one magnetic run in fifty ended in another state."}, "notes": ["The moments are spins alone, and a site's is that within a sphere whose radius is about 0.4 of its atom's shortest bond.", "A label such as Mn1 counts that element's sites, in the structure's order.", "Moments that are too large can reverse the polarisation's sign, as they do in iron.", "In our tests r²SCAN made most magnetic metals' net moments too large, a few by over half. A weak moment can be several times too large, and even a large one may not be real.", "r²SCAN's large moments on Mn made several metals' volumes over 5% too large in our tests."], "caution": "Some of these results are doubtful; see the notes after them.", "structure": {"cell": {"a": 5.549, "b": 3.669, "c": 6.358, "beta": 90.31}, "sites": [["Mn", "1a", 0, 0, 0], ["Mn", "1d", 0.5, 0, 0], ["Mn", "1f", 0, 0.5, 0.5], ["Ni", "1h", 0.5, 0.5, 0.5], ["As", "2m", 0.2657, 0, 0.6623], ["As", "2n", 0.2588, 0.5, 0.1722]], "relaxed_in": "r²SCAN", "starting_structure": "a guess, made by putting other elements into another crystal's structure, and relaxing or resizing it with learned potentials"}, "values": {"magnetic_order": "ferrimagnetic", "kind_of_order_is_decided_in_this_method": false, "net_moment_μB_per_formula_unit": 9.66, "magnetisation_T": 0.87, "site_moments_μB": {"Mn1": 3.54, "Mn2": 3.35, "Mn3": 3.52, "Ni": -0.35, "As1": -0.15, "As2": -0.14}, "spin_polarisation_at_fermi_level_percent": -7, "list_of_orders": [{"order": "parallel spins on Mn1, Mn2 and Mn3 with Ni opposed", "energy_meV_per_magnetic_atom": 0}, {"order": "spins opposed in half of the Mn1–Mn2 pairs at 2.77 Å, none of the Mn1–Mn3 pairs at 3.67 Å and none of the Mn1–Mn1 pairs at 6.36 Å", "energy_meV_per_magnetic_atom": 11.5}, {"order": "spins opposed in all of the Mn1–Mn2 pairs at 2.77 Å, half of the Mn1–Mn3 pairs at 3.67 Å and all of the Mn1–Mn1 pairs at 6.36 Å", "energy_meV_per_magnetic_atom": 17.3}]}, "ground_state": {"method": "r²SCAN", "program": "dft", "energy_above_hull_meV_per_atom": 53}, "notes_on_the_results": {"notes": ["By their coarse meshes of k-points, the list's energies can be several meV off.", "The polarisation is averaged over about 0.1 eV, and is negative since it favours the minority spin.", "The magnetic order is undecided, since the lowest states are too close to rank with confidence. One of them has opposed spins and no net moment, and the values are for another.", "This is the lowest state found from 17 collinear starts. The list's distances and energies, per Mn, are from rougher runs with fewer k-points, on the structure relaxed from parallel spins. With the two compared states relaxed and with the full k-points, the best other state whose large spins aren't parallel lies 3.7 meV per Mn higher. The list leaves out further states, from +18.1 up."]}}